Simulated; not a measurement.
{"property": "structure and energy of a dislocation's core", "host": "AlSb", "host_structure": "zinc-blende", "dislocation": "90° Shockley partial", "burgers_vector": "1/6⟨112⟩, 2.52 Å long", "line": "⟨110⟩", "glide_plane": "{111}", "form": "glide set, with the double-period reconstruction", "series": "The 90° Shockley partial by host and by form, and the dislocations of AlSb.", "cell": "A periodic cell of 288 atoms, 8.7 Å long along the line, has two straight dislocations of opposite sign, joined by a ribbon of intrinsic stacking fault. Each lies 21 Å from the nearest other, and the cell was strained to cancel its mean stress, except along the line. The two cores are chemically unlike, and can carry opposite charges, which shifts each one's electrostatic potential.", "method": "Plane-wave PAW DFT, at 0 K, with no vibrations or spin–orbit coupling. Every run has a cutoff of 330 eV (the middle of its fade, and below the program's default for many elements), with the DFT code's larger frozen core for Sb, and Gaussian smearing of 0.01 eV. r²SCAN relaxed the structures, at its own lattice. The values in HSE06 and a dielectric-dependent r²SCAN hybrid (9.7% exact exchange, which is 1/ε∞ in r²SCAN) are single points on those. Each supercell's energy follows the DFT code's search for lower electronic states, magnetic ones included. Forces are under 0.005 eV/Å on a 1×1×2 k-mesh that is shifted by a quarter step. The final energies and bands are on Γ-centred meshes, of 1×1×6 in r²SCAN, and 1×1×4 in HSE06 and the dielectric-dependent r²SCAN hybrid.", "search": "Classical potentials, fitted to other crystals of this sort or to this one, relaxed 708 starts from elasticity, some after heating. DFT relaxed 3 of their low or well-known forms. The learned potential PET-MAD then relaxed 320 random leaps from the lowest, and DFT relaxed 2 of its other forms. Only neutral, stoichiometric cells of this period were tried.", "definition": "Energies are for each Å of one dislocation, as the mean of the two. The excess is over the same atoms in the perfect crystal, and depends on this cell. The core's energy is that less the array's anisotropic elastic energy and the fault's, such that a lone dipole of width d along x has 2 E_core + 2 K ln(d/b) + γd. So it depends on the choice of b as the core's radius. The excess volume is the cell's over the crystal's for the same atoms, at the crystal's length along the line. Forms are compared by the core's energy, with r²SCAN's elastic and fault energies in every method.", "known_errors": "This kind of calculation missed its check against measurements. Only 4 of 11 HSE06 level depths were within a factor of 1.5 (median error 61%), and those of partials in CdTe, ZnSe and GaN, which charge each other in these cells, were 680–850% too deep. r²SCAN matched 9 of 11 imaged forms, no better than guessing, missing AlN's edge and GaN's mixed core. Two spacings in CdTe were 1% and 11% too wide. Energies and bond lengths are unchecked. For the lowest forms of 12 partials and Lomer dislocations, a cell with 1.8 times the atoms changed the core's energy by 0.005 eV/Å (2%) on average, and the array's HSE06 gap by 0.05 eV (5%). Split and metallic cores can change several times as much. In 19 random cases, twice as many leaps from another seed found a lower form twice, by up to 0.015 eV/Å (4%), and once missed the first search's, by 0.07 eV/Å (12%). In 58 tests of r²SCAN, PBEsol and RPBE on small cells, these settings gave forces within 0.5% of those at 600 eV with the default cores.", "excess_energy_eV_per_ang": {"r²SCAN": 0.461, "HSE06": 0.458, "dielectric-dependent r²SCAN hybrid": 0.475}, "in_r²SCAN": {"core_energy_eV_per_ang": 0.158, "elastic_energy_eV_per_ang": 0.283, "prefactor_K_eV_per_ang": 0.138, "fault_energy_mJ_per_m2": 28, "excess_volume_ang3_per_ang": 0.1, "crystal": {"lattice_ang": {"a": 6.18}, "stiffness_GPa": {"C11": 86, "C12": 40, "C44": 41}}}, "forms": {"energy_over_r²SCAN's_lowest_form_eV_per_ang": {"glide set, with the double-period reconstruction": {"r²SCAN": 0.0, "HSE06": 0.0, "dielectric-dependent r²SCAN hybrid": 0.0}, "glide set, with the single-period reconstruction": {"r²SCAN": 0.031, "HSE06": 0.045, "dielectric-dependent r²SCAN hybrid": 0.039}}, "agreement": "No method puts another form more than 0.005 eV/Å below r²SCAN's lowest.", "starts_that_gave_no_form_of_their_own": {"glide set, unreconstructed": "It became like the form: glide set, with the single-period reconstruction."}}, "Kohn_Sham_levels": {"about": "In eV above the perfect crystal's valence edge, as the potential at the atoms farthest from the cores places it, and at the mesh's k-points. Each lowest_empty_level includes any fall that r²SCAN finds on a mesh with 3×3 points across the line, which catches valleys away from Γ. They include the shifts from the array's strain and its fault. Where has_gap is false, bands overlap or are partly filled. bands has up to four filled and four empty ones that reach into the gap (in a magnetic cell each is one spin's), each as its lowest and highest level, its filling, and at its end nearest mid-gap its shares within 2.3 bonds of the Sb core and the Al core (where an even spread gives 0.11).", "r²SCAN": {"crystal's_gap": 1.52, "highest_filled_level": 0.31, "lowest_empty_level": 0.85, "has_gap": true}, "HSE06": {"crystal's_gap": 1.79, "highest_filled_level": 0.31, "lowest_empty_level": 1.15, "has_gap": true, "bands": [[-0.14, 0.09, 1.0, 0.01, 0.62], [0.12, 0.15, 1.0, 0.0, 0.81], [0.17, 0.31, 1.0, 0.02, 0.66], [1.15, 1.3, 0.0, 0.77, 0.0], [1.31, 1.51, 0.0, 0.8, 0.0], [1.48, 1.84, 0.0, 0.39, 0.01], [1.63, 1.91, 0.0, 0.33, 0.03]]}, "dielectric-dependent r²SCAN hybrid": {"crystal's_gap": 1.92, "highest_filled_level": 0.33, "lowest_empty_level": 1.22, "has_gap": true}}, "structure_in_r²SCAN": {"about": "z is along the line, and y normal to {111}. The atoms nearest to a core are given as element, x, y and z in Å from its middle, and Löwdin charge in e (less the cell's mean). Atoms count as bonded within 1.2 times the crystal's bond, and like ones that share no unlike neighbour within 1.22 times their covalent radii's sum and 1.4 bonds (1.5 if both lack a neighbour). A core is named after the element of most of its oddly bonded atoms.", "cell_ang": [[21.38, -21.46, 0.02], [23.92, 21.46, -0.03], [0.0, 0.0, 8.74]], "Sb core": {"period_ang": 8.74, "in_8.74_ang_of_line": {"rings_of_3_4_5_or_7_atoms": {"5": 4, "7": 8}, "atoms_without_their_four_usual_neighbours": {"Sb bonded to 3 Al and 1 Sb": 4}}, "shortest_and_longest_bonds_ang": {"Al–Sb": [2.61, 2.79], "Sb–Sb": [2.9, 2.9]}, "least_and_greatest_bond_angle_deg": [95, 133], "least_and_greatest_Voronoi_volume_percent_over_the_crystal's": [-5.6, 7.9], "atoms": ["Al -0.57 0.41 2.67 0.06", "Sb -0.36 -0.73 5.16 0.05", "Sb 0.88 -0.72 0.75 0.05", "Al 1.11 0.45 7.04 0.05", "Sb 0.17 2.99 2.34 -0.07", "Sb 0.38 3.04 6.71 -0.08", "Sb -3.02 -0.55 2.14 -0.06", "Sb -3.01 -0.72 6.32 0.02", "Al 0.35 -3.33 0.23 0.04", "Al 0.15 -3.35 4.62 0.05", "Sb 3.54 -0.56 6.49 -0.07", "Sb 3.53 -0.71 1.95 0.01", "Al -4.01 0.41 8.63 0.07", "Al -1.07 3.89 4.52 0.07", "Al -1.06 3.90 0.10 0.08", "Al -4.27 0.42 4.27 0.05", "Sb 1.44 -4.25 6.73 -0.06", "Sb 1.43 -4.26 2.44 -0.05", "Al 4.54 0.41 4.25 0.07", "Al -3.36 -3.23 2.22 0.06", "Sb -2.17 -4.13 0.04 -0.06", "Al 2.82 3.85 2.21 0.08", "Al -3.41 -3.35 6.55 0.05", "Sb -3.67 3.07 8.72 -0.07", "Sb -3.70 3.05 4.41 -0.08", "Al 4.79 0.40 8.62 0.06", "Sb -2.27 -4.31 4.38 -0.06", "Al 2.92 3.97 6.59 0.07", "Al 3.86 -3.24 6.58 0.07"]}, "Al core": {"period_ang": 8.74, "in_8.74_ang_of_line": {"rings_of_3_4_5_or_7_atoms": {"5": 4, "7": 8}, "atoms_without_their_four_usual_neighbours": {"Al bonded to 1 Al and 3 Sb": 4}}, "shortest_and_longest_bonds_ang": {"Al–Sb": [2.62, 2.8], "Al–Al": [2.6, 2.6]}, "least_and_greatest_bond_angle_deg": [91, 136], "least_and_greatest_Voronoi_volume_percent_over_the_crystal's": [-5.2, 7.0], "electron's_potential_energy_around_it_over_the_far_atoms'_eV": 0.2, "atoms": ["Al 0.76 0.34 1.40 -0.02", "Al -0.79 0.33 5.78 -0.02", "Sb 0.80 -0.72 3.94 -0.07", "Sb -0.82 -0.75 8.30 -0.08", "Sb -0.06 2.85 6.43 -0.07", "Sb -0.03 2.85 2.06 -0.07", "Al 3.12 0.35 0.32 -0.03", "Al -3.15 0.35 4.70 -0.02", "Al 3.30 0.11 4.41 0.07", "Al -3.31 0.11 0.06 0.07", "Al 0.19 -3.32 4.26 0.07", "Al -0.18 -3.35 8.63 0.08", "Al -1.22 3.78 8.63 0.06", "Al -1.23 3.80 4.27 0.07", "Sb 4.25 -0.68 6.77 -0.05", "Sb -4.27 -0.69 2.41 -0.06", "Sb 1.34 -4.21 6.54 -0.06", "Sb 1.35 -4.21 2.02 -0.06", "Al 2.43 3.72 6.51 0.07", "Al 2.41 3.83 2.15 0.06", "Sb 3.58 2.79 4.31 -0.07", "Sb -3.67 2.80 8.72 -0.07", "Sb 4.58 -0.77 2.26 -0.07", "Sb -4.60 -0.76 6.65 -0.08", "Sb 3.66 2.94 8.73 -0.06", "Sb -3.73 2.94 4.36 -0.07", "Sb -2.49 -4.13 4.39 -0.07", "Sb -2.70 -4.31 0.02 -0.06"]}}, "run_times": ["r²SCAN relaxations of a clean dipole's atoms and cell, in the DFT code, 4 runs (288 atoms): 574 to 747 s each on 16 vCPUs (AMD EPYC).", "r²SCAN band edges of a clean dipole, in the DFT code, 2 runs (288 atoms): 49 to 67 s each on 16 vCPUs (AMD EPYC).", "r²SCAN band edges of a clean dipole, in the DFT code (288 atoms): 27 s on one H200.", "r²SCAN single point of a clean dipole, with a search for lower electronic states, in the DFT code (288 atoms): 22 s on one H100.", "HSE06 single point of a clean dipole, with a search for lower electronic states, in the DFT code (288 atoms): 39 s on one H200.", "dielectric-dependent r²SCAN hybrid single point of a clean dipole, with a search for lower electronic states, in the DFT code (288 atoms): 52 s on one H100.", "r²SCAN relaxations of the stacking fault alone, in the DFT code (12 atoms): 51 s on 8 vCPUs (AMD EPYC).", "a search for other forms of the cores, with the learned potential PET-MAD, 2 runs (288 atoms): 387 to 630 s each on 16 vCPUs (AMD EPYC, Intel Xeon).", "r²SCAN single point of the perfect supercell, with a search for lower electronic states, in the DFT code (288 atoms): 20 s on one H200.", "HSE06 single point of the perfect supercell, with a search for lower electronic states, in the DFT code (288 atoms): 28 s on one H200.", "dielectric-dependent r²SCAN hybrid single point of the perfect supercell, with a search for lower electronic states, in the DFT code (288 atoms): 38 s on one H200."]}